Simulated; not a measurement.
{"material": "amorphous Ge₂₃Sb₂₂Se₃₅.₈Te₁₉.₂", "family": "chalcogenide glasses", "design": {"Ge": 23, "As": 0, "Sb": 22, "Si": 0, "Ga": 0, "chalcogens": {"Se": 65, "Te": 35}}, "nominal_atomic_percent": {"Ge": 23, "Sb": 22, "Se": 35.75, "Te": 19.25}, "method": "One small cell of this glass, which a learned potential quenched from the melt. r²SCAN-D3 in the DFT code relaxed the atoms without spin, in a cell whose volume the potential had set, and HSE06 was run on the result. A gap lies between a cell's highest filled and lowest empty levels at Γ. The gap without tail states leaves about four orbitals per hundred atoms out of each band. The formation energy is from the elements' crystals, with no correction. The quench is many orders of magnitude faster than any real melt's, and the glass has no hydrogen or pores, so a deposited film may be denser or lighter. This composition may crystallise or unmix when it is really melted. In tests r²SCAN-D3 lowered the potential's resting cells by 20 to 75 meV/atom, so the potential's structures are approximate.", "check_against_measurements": "None of these values has been checked against measurements.", "atoms_in_the_cell": {"Ge": 19, "Sb": 18, "Se": 29, "Te": 16}, "shows_crystalline_order": false, "formation_energy_ev_per_atom": -0.076, "r2scan_gap_ev": 0.579, "r2scan_gap_without_tail_states_ev": 1.128, "hse06_gap_ev": 0.839, "hse06_gap_without_tail_states_ev": 1.46, "relaxation": {"converged": true, "steps": 18, "energy_change_ev": -2.967, "largest_force_left_ev_per_angstrom": 0.042}, "structure_from_the_learned_potential": {"cubic_cell_side_angstrom": 13.663, "positions_angstrom": {"Ge": [[3.122, 10.962, 6.569], [7.178, 5.881, 10.102], [10.947, 7.119, 7.851], [1.087, 3.247, 9.684], [13.506, 12.641, 6.782], [8.619, 8.117, 7.607], [6.808, 9.812, 8.223], [1.967, 7.655, 12.067], [3.452, 2.211, 2.217], [6.531, 2.272, 6.754], [2.663, 7.079, 5.434], [5.593, 11.404, 2.257], [8.634, 4.633, 4.476], [3.052, 4.02, 4.129], [12.013, 5.706, 10.703], [2.695, 1.319, 11.53], [11.389, 3.668, 1.92], [0.232, 8.763, 7.623], [4.349, 8.032, 0.802]], "Sb": [[11.131, 9.585, 4.92], [13.093, 10.821, 11.636], [4.861, 4.356, 7.247], [6.735, 1.509, 10.091], [7.801, 7.454, 2.279], [7.544, 3.718, 11.896], [0.444, 4.009, 7.163], [1.97, 12.539, 8.448], [6.287, 9.112, 10.776], [10.629, 6.272, 13.365], [10.328, 1.028, 5.693], [1.422, 10.325, 1.015], [0.805, 12.618, 4.201], [7.956, 12.205, 7.774], [4.086, 4.407, 13.106], [10.594, 0.671, 13.013], [9.236, 12.196, 2.301], [5.73, 13.66, 13.335]], "Se": [[12.66, 5.515, 1.133], [3.443, 9.738, 13.006], [2.24, 2.542, 13.639], [0.603, 12.372, 13.353], [3.374, 12.561, 4.815], [1.432, 9.565, 5.465], [12.075, 7.998, 9.802], [0.467, 1.117, 10.674], [4.953, 9.361, 6.807], [2.954, 2.757, 6.222], [2.643, 6.313, 0.703], [7.557, 5.928, 7.691], [4.023, 13.205, 1.609], [12.405, 1.713, 0.96], [12.483, 1.085, 7.233], [11.228, 13.062, 3.86], [1.197, 5.565, 4.169], [3.974, 13.005, 11.446], [6.399, 7.145, 0.063], [6.772, 11.283, 0.174], [0.564, 4.975, 11.321], [13.546, 8.696, 13.218], [5.461, 3.432, 1.4], [3.492, 2.959, 9.966], [8.536, 7.75, 10.826], [12.25, 7.362, 5.827], [4.98, 6.938, 10.259], [8.385, 2.405, 8.243], [8.715, 8.653, 5.234]], "Te": [[10.245, 3.091, 11.599], [8.287, 12.856, 10.545], [1.871, 6.403, 7.97], [7.333, 2.256, 4.306], [11.577, 10.871, 7.433], [5.143, 5.651, 4.709], [0.721, 1.665, 3.528], [8.802, 4.704, 1.604], [5.484, 13.599, 7.487], [10.061, 8.672, 1.155], [1.622, 10.153, 9.862], [7.158, 12.208, 4.184], [11.352, 4.534, 8.315], [11.25, 3.588, 4.593], [8.594, 1.133, 1.291], [4.592, 9.14, 3.127]]}}, "structure_relaxed_by_dft": {"cubic_cell_side_angstrom": 13.663, "positions_angstrom": {"Ge": [[3.015, 10.831, 6.371], [7.412, 6.14, 10.269], [10.783, 6.849, 7.486], [1.129, 3.482, 9.628], [13.646, 12.64, 6.516], [8.727, 8.559, 7.743], [6.626, 9.914, 8.29], [1.721, 6.953, 11.673], [4.084, 1.892, 3.489], [6.754, 2.39, 6.878], [2.982, 7.314, 5.52], [5.328, 11.344, 2.154], [9.07, 4.734, 4.65], [3.491, 4.134, 4.433], [11.683, 5.673, 10.684], [2.608, 1.353, 11.336], [11.19, 3.373, 1.635], [0.083, 8.587, 7.466], [4.071, 7.987, 0.635]], "Sb": [[11.211, 9.501, 4.834], [12.877, 10.343, 11.018], [5.199, 4.493, 7.564], [6.716, 1.771, 10.219], [7.45, 7.621, 2.39], [7.669, 3.97, 11.989], [0.602, 4.248, 7.093], [2.058, 12.462, 8.23], [6.078, 9.236, 10.885], [10.555, 6.417, 0.272], [10.435, 1.136, 5.705], [1.138, 10.031, 0.59], [0.912, 12.747, 3.893], [7.785, 12.373, 8.062], [4.201, 4.079, 13.345], [10.679, 0.641, 13.06], [9.053, 12.38, 2.195], [5.38, 13.623, 13.253]], "Se": [[12.585, 5.489, 1.49], [3.286, 9.669, 12.794], [2.503, 2.105, 13.572], [0.142, 11.984, 12.995], [3.394, 12.511, 4.702], [1.314, 9.455, 5.351], [11.978, 7.852, 9.559], [0.477, 1.233, 10.298], [4.929, 9.412, 6.652], [3.229, 2.978, 6.6], [2.405, 6.226, 0.451], [7.899, 6.075, 7.925], [3.732, 12.985, 1.504], [12.604, 1.492, 0.85], [12.716, 1.056, 7.165], [10.941, 12.903, 3.964], [1.685, 5.678, 4.137], [3.835, 13.018, 11.162], [6.191, 7.101, 0.114], [6.604, 11.337, 0.123], [0.276, 4.791, 11.525], [13.341, 8.312, 12.689], [5.378, 3.268, 1.723], [3.503, 3.234, 10.134], [8.465, 8.141, 11.113], [12.374, 7.225, 5.542], [5.089, 6.868, 10.365], [8.539, 2.331, 8.48], [8.76, 8.858, 5.266]], "Te": [[10.399, 3.26, 11.93], [7.964, 12.983, 10.894], [2.024, 6.509, 8.056], [7.668, 2.355, 4.443], [11.734, 10.963, 7.289], [5.56, 5.73, 5.094], [1.293, 1.83, 3.486], [8.594, 4.999, 1.898], [5.478, 0.128, 7.429], [9.802, 8.912, 1.486], [1.644, 10.045, 9.607], [6.918, 12.196, 4.024], [11.573, 4.344, 8.31], [11.517, 3.429, 4.417], [8.521, 1.273, 1.127], [4.131, 9.119, 2.96]]}}, "run_times": ["a learned potential's quench at 0.5 K/ps in LAMMPS, 4 melts to a run, 4 runs (400 atoms): 6,429 to 6,613 s each on 4 vCPUs (AMD EPYC).", "a learned potential's quench of 6 small cells in LAMMPS (82 atoms): 292 s on 4 vCPUs (AMD EPYC).", "r²SCAN-D3 relaxation, 6 runs (80 to 83 atoms): 157 to 565 s each on 16 vCPUs (AMD EPYC).", "r²SCAN-D3 single point, 6 runs (80 to 83 atoms): 9 to 19 s each on 16 vCPUs (AMD EPYC).", "HSE06 single point, 6 runs (80 to 83 atoms): 44 to 93 s each on 16 vCPUs (AMD EPYC, Intel Xeon)."]}